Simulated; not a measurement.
{"formula": "Mg5MoRh6", "space_group": "Immm", "property": "Bader charges", "method": {"name": "r²SCAN, with Bader's analysis of the density", "program": "our DFT code", "known_error": "In our tests on over 100 crystals, our DFT code's and VASP's mean charges of an element differed by 0.01 e in the median, and by about 0.3 e at most, in perchlorates, where our DFT code's match a calculation with all the electrons."}, "notes": ["Sites are numbered by element in the order of the structure's list, and are given only where an element's atoms differ by 0.05 e or more.", "A Bader charge is not an oxidation state: in a salt it's usually smaller, and in an alloy it also counts how the atoms share the space.", "Our own script averages the atoms' charges, and gives any maximum of the density on a bond between two like atoms of a non-metal or metalloid to those atoms.", "Electrons between the atoms, as in an electride, count as an atom's unless the density has a maximum there."], "structure": {"cell": {"a": 4.379, "b": 6.189, "c": 13.061}, "sites": [["Mg", "2a", 0, 0, 0], ["Mg", "4i", 0, 0, 0.3286], ["Mg", "4j", 0.5, 0, 0.1666], ["Mo", "2d", 0.5, 0, 0.5], ["Rh", "4h", 0, 0.239, 0.5], ["Rh", "8l", 0, 0.257, 0.1607]], "relaxed_in": "r²SCAN", "starting_structure": "a guess, made by putting other elements into another crystal's structure, and relaxing or resizing it with learned potentials"}, "values": {"mean_charges_e": {"Mg": 1.59, "Mo": 0.88, "Rh": -1.47}, "charges_of_unlike_sites_e": {"Rh1": -1.3, "Rh2": -1.55}, "mean_basin_volumes_Å3": {"Mg": 5.1, "Mo": 13.8, "Rh": 22.9}}, "ground_state": {"method": "r²SCAN", "program": "our DFT code", "energy_above_hull_meV_per_atom": 0, "magnetic_order": "none"}, "run_times": {"this_property": ["Our DFT code, r²SCAN single point with Bader charges (12 atoms, 480 k-points): 37 s on 4 vCPUs (AMD EPYC)."]}}